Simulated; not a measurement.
{"material": "R3m BaTiO₃(11-20) on F-43m HoNiSb(110)", "family": "junctions of semiconductors and insulators", "design": {"substrate": "HoNiSb", "film": "BaTiO3 R3m", "fit": 1}, "method": "One abrupt interface between two stoichiometric slabs in vacuum, at 0 K, with the film strained to the substrate. Indices are on the axes of each space group's standard setting. Each crystal was relaxed beforehand in r²SCAN+rVV10 in VASP. The learned potential PET-MAD ranked its faces and endings, and with D3 chose the arrangement, and but for magnetic metals and some other magnets set the film's thinning and inner displacements and each slab's far face, which DFT holds as they are. r²SCAN+rVV10 in our DFT code (PAW, 480 eV, dipole correction) relaxed up to 6 Å on each side of the interface, and the same atoms of each slab alone, for up to three pairs of endings. The values are those of the pair with the highest work of separation less the cost of its two cuts, which is the potential's less what the bare slabs gain in DFT. Band edges are those of the unstrained bulk crystals in HSE06, plus any spin–orbit shift from r²SCAN in VASP, lined up by the atoms' potentials in each slab's middle, and followed to the interface along any field there.", "check_against_measurements": {"summary": "The valence offsets were compared with published measurements on 103 pairs, whatever face was measured, and the conduction offsets on 40, many of them derived from measured gaps. They were 0.91 and 0.93 eV off (root mean square). Half of the valence offsets were within 0.38 eV, but 19 missed by over 1 eV, and the worst by 3.9 eV. Sorted afterwards, those with a face that is said to be made neutral by a partly filled plane, or with a warning of a field, did no better than predicting no change, and those with a gap of over 6 eV were about 1.2 eV off. The work and the dipole are unchecked. About a fifth of the library was added after this comparison: most of its magnets, ordered alloys and semimetals, every crystal of over 24 atoms, and those with Pr, Nd or a noble gas.", "properties": {"valence offset": {"bar": "missed, with a mean error in a change of 0.92 eV, against a bar of 0.35 and 1.76 for predicting no change", "least_change_taken_as_resolved": "0.95 eV"}, "conduction offset": {"bar": "missed, with a mean error in a change of 0.70 eV, against a bar of 0.35 and 1.42 for predicting no change", "least_change_taken_as_resolved": "0.95 eV"}}}, "known_limit": "Where our DFT code holds a lanthanide's 4f shell in the core, it uses pslibrary's PAW files with an added f projector. That projector was set by agreement with VASP, so a repeat in VASP isn't wholly independent.", "warnings": ["The 4f electrons of Ho are held in the core, as for a trivalent atom, by pslibrary's PAW files with an added f projector that was set by agreement with VASP.", "Nothing tests how far the two crystals would react in time, or whether this interface could be grown. Other faces, endings or oxygen contents can give very different values."], "caution": "Some of these results are doubtful; see the notes after them.", "substrate": {"formula": "HoNiSb", "space_group": "F-43m", "lattice_lengths_A": [6.273, 6.273, 6.273], "face": "(110)", "cells_in_the_ending": 1, "outer_planes_before_relaxing": "HoNiSb, HoNiSb at 2.2 Å", "on_the_relaxed_bare_face": "each element's outermost atom lies at a depth of 0.0 Å for Sb, 0.1 Å for Ho and 0.3 Å for Ni", "hse06_gap_eV": 0.41, "r2scan_rvv10_gap_without_spin_orbit_coupling_eV": 0.39, "spin_orbit_coupling_included": true, "bare_ionisation_energy_eV": 3.88, "bare_electron_affinity_eV": 3.46}, "film": {"formula": "BaTiO3", "space_group": "R3m", "lattice_lengths_A": [5.654, 5.654, 6.944], "face": "(11-20)", "cells_in_the_ending": 1, "outer_planes_before_relaxing": "O, BaTiO at 1.4 Å, O₂ at 2.8 Å (the cut goes through a plane of O₂, and leaves it partly filled, with O)", "on_the_relaxed_bare_face": "each element's outermost atom lies at a depth of 0.0 Å for O, 1.1 Å for Ba and 1.3 Å for Ti", "note": "The lattice lengths are the unstrained crystal's, and the bare levels the strained film's.", "hse06_gap_eV": 3.67, "r2scan_rvv10_gap_without_spin_orbit_coupling_eV": 2.6, "spin_orbit_coupling_included": true, "bare_ionisation_energy_eV": 7.29, "bare_electron_affinity_eV": 3.62}, "fit": "4 cells of BaTiO₃(11-20) on 3 of HoNiSb(110), with [1-10-1] along [1-1-2], in 83.5 Å² and 230 atoms; the film is strained by −3.9% and −4.2% in the plane and +2.6% along its normal", "values": {"valence_offset_eV": -3.34, "conduction_offset_eV": -0.09, "work_of_separation_J_per_m2": 1.71, "shortest_distance_across_A": 2.01, "interface_dipole_eV": 0.07, "alignment": "between types I and II, as the two conduction edges are nearly level"}, "standard_errors": {"valence_offset_eV": 0.06, "conduction_offset_eV": 0.06, "interface_dipole_eV": 0.06}, "definitions": {"valence_offset_eV": "The film's valence edge less the substrate's.", "conduction_offset_eV": "The film's conduction edge less the substrate's.", "work_of_separation_J_per_m2": "The energy to part the interface into two relaxed slabs, with the film still strained.", "shortest_distance_across_A": "The shortest distance between an atom of the substrate and one of the film.", "interface_dipole_eV": "How far joining raises the film's levels against the substrate's, from where a common vacuum level puts them.", "standard_errors": "Rough allowances for tied endings, a field in a slab, charge in r²SCAN's bands or a semimetal's gap on the k-mesh. They aren't statistical, and leave out the method's own error."}, "search": ["the learned potential PET-MAD, with D3's dispersion, relaxed 32 placings, and has a work of separation of 1.70 J/m² for this one", "HoNiSb ends, before relaxing and in one cell of its face, in HoNiSb, HoNiSb at 2.2 Å", "BaTiO₃ ends, before relaxing and in one cell of its face, in O, BaTiO at 1.4 Å, O₂ at 2.8 Å (the cut goes through a plane of O₂, and leaves it partly filled, with O)", "the potential has no spin, and was given Y in place of Ho"], "other_endings": [], "bonding": "shortest distance across 2.01 Å (O–Ni, the film's atom first); contacts within 1.17 times their covalent radii and 0.7 Å of both atoms' shortest: O–Ni 2.4 per nm² at 2.01–2.02 Å, O–Ho 6.0 per nm² at 2.11–2.38 Å, Ba–Ni 1.2 per nm² at 3.42 Å, Ba–Sb 4.8 per nm² at 3.46–3.79 Å", "structure": {"cell_A": [[4.436, 6.273, 0.0], [-8.871, 6.273, 0.0], [0.0, 0.0, 56.0]], "symbols": "Ho Ni Sb Ho Ni Sb Ho Ni Sb Ho Ni Sb Ho Ni Sb Ho Ni Sb Ho Ni Sb Ho Ni Sb Ho Ni Sb Ho Ni Sb Ho Ni Sb Ho Ni Sb Ho Ni Sb Ho Ni Sb Ho Ni Sb Ho Ni Sb Ho Ni Sb Ho Ni Sb Ho Ni Sb Ho Ni Sb Ho Ni Sb Ho Ni Sb Ho Ni Sb Ho Ni Sb Ho Ni Sb Ho Ni Sb Ho Ni Sb Ho Ni Sb Ho Ni Sb Ho Ni Sb O Ba Ti O O O Ba Ti O O O Ba Ti O O O Ba Ti O O O Ba Ti O O O Ba Ti O O O Ba Ti O O O Ba Ti O O O Ba Ti O O O Ba Ti O O O Ba Ti O O O Ba Ti O O O Ba Ti O O O Ba Ti O O O Ba Ti O O O Ba Ti O O O Ba Ti O O O Ba Ti O O O Ba Ti O O O Ba Ti O O O Ba Ti O O O Ba Ti O O O Ba Ti O O O Ba Ti O O O Ba Ti O O O Ba Ti O O O Ba Ti O O O Ba Ti O O", "substrate_atoms": 90, "positions_from_the_learned_potential_A": [[-2.22, 9.46, 7.12], [-4.44, 7.77, 7.32], [-2.22, 6.34, 7.06], [-4.44, 6.27, 9.38], [-2.22, 10.95, 9.38], [-4.44, 9.42, 9.36], [-2.22, 9.41, 11.62], [-4.44, 7.84, 11.62], [-2.22, 6.27, 11.62], [-4.44, 6.27, 13.84], [-6.65, 4.7, 13.84], [-4.44, 9.41, 13.84], [-2.22, 9.41, 16.05], [-4.44, 7.84, 16.05], [-2.22, 6.27, 16.05], [-4.44, 6.27, 18.27], [-2.22, 10.98, 18.27], [-4.44, 9.41, 18.27], [-2.22, 9.41, 20.49], [-4.44, 7.84, 20.49], [-2.22, 6.27, 20.49], [-4.41, 6.26, 22.74], [-2.21, 10.96, 22.73], [-4.39, 9.4, 22.7], [-2.2, 9.46, 25.08], [-4.39, 7.83, 24.93], [-2.18, 6.29, 25.08], [-4.52, 6.29, 27.24], [-2.17, 10.65, 27.77], [-4.51, 9.4, 27.09], [2.21, 3.19, 7.12], [-0.0, 1.5, 7.32], [-6.65, 6.34, 7.06], [-4.44, 12.54, 9.38], [2.22, 4.68, 9.38], [-0.0, 3.15, 9.36], [-6.65, 9.41, 11.62], [0.0, 1.57, 11.62], [-6.65, 6.27, 11.62], [0.0, 0.0, 13.84], [2.22, 4.7, 13.84], [0.0, 3.14, 13.84], [2.22, 3.14, 16.05], [0.0, 1.57, 16.05], [-6.65, 6.27, 16.05], [0.0, 0.0, 18.27], [2.22, 4.7, 18.27], [0.0, 3.14, 18.27], [2.22, 3.14, 20.49], [0.0, 1.57, 20.49], [-6.65, 6.27, 20.49], [-4.44, 12.54, 22.71], [2.2, 4.73, 22.67], [-0.02, 3.14, 22.7], [-6.64, 9.39, 24.82], [-0.0, 1.56, 24.91], [-6.67, 6.29, 24.92], [4.3, 6.34, 27.24], [2.26, 4.57, 26.87], [0.13, 3.16, 27.14], [-2.22, 3.19, 7.12], [-0.0, 7.77, 7.32], [2.22, 6.34, 7.06], [0.0, 6.27, 9.38], [-2.22, 4.68, 9.38], [-4.44, 3.15, 9.36], [-2.22, 3.14, 11.62], [0.0, 7.84, 11.62], [2.22, 6.27, 11.62], [0.0, 6.27, 13.84], [-2.22, 4.7, 13.84], [0.0, 9.41, 13.84], [-2.22, 3.14, 16.05], [0.0, 7.84, 16.05], [2.22, 6.27, 16.05], [0.0, 6.27, 18.27], [-2.22, 4.7, 18.27], [-4.44, 3.14, 18.27], [-2.22, 3.14, 20.49], [0.0, 7.84, 20.49], [2.22, 6.27, 20.49], [-0.03, 6.29, 22.76], [-2.22, 4.7, 22.73], [-0.01, 9.4, 22.76], [-2.21, 3.16, 24.99], [-0.0, 7.81, 25.11], [2.18, 6.32, 24.94], [0.24, 6.23, 27.61], [-2.19, 4.71, 27.17], [-4.39, 3.12, 27.32], [-1.53, 10.16, 48.94], [-3.76, 4.68, 47.88], [-2.49, 10.85, 47.63], [-6.12, 6.35, 47.76], [-1.57, 10.19, 46.24], [-3.83, 11.79, 46.28], [-5.97, 6.24, 44.78], [4.08, 6.19, 44.83], [-3.79, 4.71, 44.82], [-3.79, 11.76, 43.39], [-1.57, 10.2, 43.36], [-3.75, 4.66, 41.92], [-2.61, 10.89, 41.92], [-5.99, 6.26, 41.92], [-1.57, 10.19, 40.49], [-3.79, 11.76, 40.46], [-5.97, 6.23, 39.02], [4.04, 6.19, 39.02], [-3.77, 4.7, 39.02], [-3.79, 11.76, 37.59], [-1.57, 10.2, 37.56], [-3.75, 4.66, 36.12], [-2.61, 10.89, 36.12], [-5.99, 6.26, 36.12], [-1.55, 10.18, 34.66], [-3.78, 11.76, 34.62], [-5.98, 6.22, 33.27], [4.0, 6.23, 33.3], [-3.75, 4.67, 33.16], [-3.82, 11.76, 31.75], [-1.53, 10.15, 31.71], [-3.77, 4.64, 30.34], [-2.72, 11.02, 30.47], [-5.98, 6.3, 30.5], [-3.37, 11.75, 28.85], [2.9, 7.03, 48.94], [0.68, 1.55, 47.88], [1.94, 7.71, 47.63], [-1.68, 3.21, 47.76], [2.87, 7.05, 46.24], [0.61, 8.65, 46.28], [-1.53, 3.1, 44.78], [-0.36, 9.33, 44.83], [0.65, 1.57, 44.82], [0.65, 8.63, 43.39], [2.86, 7.06, 43.36], [0.69, 1.52, 41.92], [1.82, 7.75, 41.92], [-1.55, 3.13, 41.92], [2.87, 7.06, 40.49], [0.65, 8.63, 40.46], [-1.53, 3.09, 39.02], [-0.4, 9.32, 39.02], [0.66, 1.56, 39.02], [0.65, 8.63, 37.59], [2.86, 7.06, 37.56], [0.69, 1.52, 36.12], [1.82, 7.75, 36.12], [-1.55, 3.13, 36.12], [2.89, 7.04, 34.64], [0.68, 8.6, 34.6], [-1.54, 3.1, 33.22], [-0.39, 9.33, 33.18], [0.63, 1.56, 33.14], [0.63, 8.54, 31.69], [2.85, 6.96, 31.68], [0.69, 1.56, 30.36], [1.93, 7.71, 30.31], [-1.58, 3.1, 30.32], [2.86, 6.98, 28.86], [-3.75, 7.03, 48.94], [-1.54, 7.82, 47.88], [-4.71, 7.71, 47.63], [-3.9, 9.49, 47.76], [-3.78, 7.05, 46.24], [-6.05, 8.65, 46.28], [-3.75, 9.38, 44.78], [1.86, 3.06, 44.83], [-1.57, 7.84, 44.82], [-6.01, 8.63, 43.39], [-3.79, 7.06, 43.36], [-1.53, 7.8, 41.92], [-4.83, 7.75, 41.92], [-3.77, 9.4, 41.92], [-3.79, 7.06, 40.49], [-6.01, 8.63, 40.46], [-3.75, 9.37, 39.02], [1.82, 3.05, 39.02], [-1.55, 7.83, 39.02], [-6.01, 8.63, 37.59], [-3.79, 7.06, 37.56], [-1.53, 7.8, 36.12], [-4.83, 7.75, 36.12], [-3.77, 9.4, 36.12], [-3.76, 7.02, 34.68], [-5.99, 8.6, 34.6], [-3.74, 9.4, 33.27], [1.82, 3.1, 33.22], [-1.55, 7.81, 33.22], [-6.01, 8.66, 31.74], [-3.74, 7.06, 31.87], [-1.61, 7.89, 30.17], [-4.74, 7.73, 30.54], [-3.78, 9.41, 30.4], [-3.84, 6.98, 29.13], [0.68, 3.89, 48.94], [2.89, 4.68, 47.88], [-0.27, 4.57, 47.63], [0.54, 6.35, 47.76], [0.65, 3.92, 46.24], [-1.61, 5.52, 46.28], [0.69, 6.24, 44.78], [-2.58, 6.19, 44.83], [2.86, 4.71, 44.82], [-1.57, 5.49, 43.39], [0.65, 3.92, 43.36], [2.9, 4.66, 41.92], [-0.4, 4.62, 41.92], [0.66, 6.26, 41.92], [0.65, 3.92, 40.49], [-1.57, 5.49, 40.46], [0.69, 6.23, 39.02], [-2.61, 6.19, 39.02], [2.88, 4.7, 39.02], [-1.57, 5.49, 37.59], [0.65, 3.92, 37.56], [2.9, 4.66, 36.12], [-0.4, 4.62, 36.12], [0.66, 6.26, 36.12], [0.65, 3.9, 34.64], [-1.54, 5.45, 34.63], [0.67, 6.24, 33.22], [-2.64, 6.24, 33.33], [2.87, 4.7, 33.21], [-1.55, 5.53, 31.73], [0.69, 3.96, 31.59], [2.88, 4.61, 30.17], [-0.6, 4.75, 30.39], [0.62, 6.27, 29.95], [-1.47, 5.42, 28.84]], "relaxed_positions_A": [[-2.22, 9.46, 7.12], [-4.44, 7.77, 7.32], [-2.22, 6.34, 7.06], [-4.44, 6.27, 9.38], [-2.22, 10.95, 9.38], [-4.44, 9.42, 9.36], [-2.22, 9.41, 11.62], [-4.44, 7.84, 11.62], [-2.22, 6.27, 11.62], [-4.44, 6.27, 13.84], [-6.65, 4.7, 13.84], [-4.44, 9.41, 13.84], [-2.22, 9.41, 16.05], [-4.44, 7.84, 16.05], [-2.22, 6.27, 16.05], [-4.44, 6.27, 18.27], [-2.22, 10.98, 18.27], [-4.44, 9.41, 18.27], [-2.22, 9.41, 20.49], [-4.44, 7.84, 20.49], [-2.22, 6.27, 20.49], [-4.43, 6.25, 22.73], [-2.21, 10.96, 22.73], [-4.41, 9.39, 22.69], [-2.21, 9.41, 25.02], [-4.43, 7.82, 24.9], [-2.17, 6.27, 25.01], [-4.45, 6.27, 27.15], [-2.24, 10.8, 27.48], [-4.52, 9.43, 27.01], [2.21, 3.19, 7.12], [-0.0, 1.5, 7.32], [-6.65, 6.34, 7.06], [-4.44, 12.54, 9.38], [2.22, 4.68, 9.38], [-0.0, 3.15, 9.36], [-6.65, 9.41, 11.62], [0.0, 1.57, 11.62], [-6.65, 6.27, 11.62], [0.0, 0.0, 13.84], [2.22, 4.7, 13.84], [0.0, 3.14, 13.84], [2.22, 3.14, 16.05], [0.0, 1.57, 16.05], [-6.65, 6.27, 16.05], [0.0, 0.0, 18.27], [2.22, 4.7, 18.27], [0.0, 3.14, 18.27], [2.22, 3.14, 20.49], [0.0, 1.57, 20.49], [-6.65, 6.27, 20.49], [-4.44, 12.53, 22.7], [2.2, 4.72, 22.67], [-0.03, 3.13, 22.68], [-6.66, 9.35, 24.79], [-0.02, 1.52, 24.86], [-6.7, 6.25, 24.94], [4.25, 6.34, 27.23], [2.23, 4.53, 26.83], [0.06, 3.19, 27.06], [-2.22, 3.19, 7.12], [-0.0, 7.77, 7.32], [2.22, 6.34, 7.06], [0.0, 6.27, 9.38], [-2.22, 4.68, 9.38], [-4.44, 3.15, 9.36], [-2.22, 3.14, 11.62], [0.0, 7.84, 11.62], [2.22, 6.27, 11.62], [0.0, 6.27, 13.84], [-2.22, 4.7, 13.84], [0.0, 9.41, 13.84], [-2.22, 3.14, 16.05], [0.0, 7.84, 16.05], [2.22, 6.27, 16.05], [0.0, 6.27, 18.27], [-2.22, 4.7, 18.27], [-4.44, 3.14, 18.27], [-2.22, 3.14, 20.49], [0.0, 7.84, 20.49], [2.22, 6.27, 20.49], [-0.03, 6.28, 22.73], [-2.22, 4.7, 22.72], [-0.01, 9.4, 22.74], [-2.23, 3.14, 24.95], [-0.0, 7.81, 25.02], [2.16, 6.29, 24.91], [0.18, 6.24, 27.55], [-2.18, 4.7, 27.09], [-4.41, 3.13, 27.25], [-1.51, 10.18, 48.89], [-3.74, 4.7, 47.84], [-2.47, 10.86, 47.59], [-6.09, 6.37, 47.72], [-1.54, 10.2, 46.19], [-3.81, 11.8, 46.24], [-5.95, 6.25, 44.74], [4.1, 6.21, 44.79], [-3.77, 4.72, 44.78], [-3.77, 11.78, 43.34], [-1.55, 10.21, 43.32], [-3.73, 4.68, 41.88], [-2.59, 10.91, 41.88], [-5.97, 6.28, 41.88], [-1.55, 10.21, 40.45], [-3.77, 11.78, 40.42], [-5.95, 6.24, 38.98], [4.06, 6.2, 38.98], [-3.75, 4.71, 38.98], [-3.77, 11.78, 37.55], [-1.55, 10.21, 37.52], [-3.73, 4.68, 36.08], [-2.59, 10.91, 36.08], [-5.97, 6.28, 36.08], [-1.52, 10.18, 34.61], [-3.75, 11.77, 34.59], [-5.95, 6.24, 33.21], [4.03, 6.25, 33.25], [-3.72, 4.68, 33.12], [-3.8, 11.77, 31.69], [-1.5, 10.17, 31.66], [-3.74, 4.66, 30.28], [-2.7, 11.04, 30.41], [-5.95, 6.31, 30.45], [-3.39, 11.8, 28.82], [2.92, 7.04, 48.89], [0.7, 1.56, 47.84], [1.97, 7.72, 47.59], [-1.66, 3.23, 47.72], [2.89, 7.07, 46.19], [0.63, 8.67, 46.24], [-1.51, 3.12, 44.74], [-0.34, 9.34, 44.79], [0.67, 1.59, 44.78], [0.67, 8.64, 43.34], [2.89, 7.08, 43.32], [0.71, 1.54, 41.88], [1.84, 7.77, 41.88], [-1.53, 3.14, 41.88], [2.89, 7.07, 40.45], [0.67, 8.64, 40.42], [-1.51, 3.11, 38.98], [-0.37, 9.34, 38.98], [0.68, 1.58, 38.98], [0.67, 8.64, 37.55], [2.89, 7.08, 37.52], [0.71, 1.54, 36.08], [1.84, 7.77, 36.08], [-1.53, 3.14, 36.08], [2.92, 7.05, 34.61], [0.71, 8.61, 34.56], [-1.52, 3.11, 33.17], [-0.38, 9.35, 33.15], [0.66, 1.58, 33.09], [0.66, 8.53, 31.61], [2.87, 6.98, 31.65], [0.73, 1.59, 30.28], [1.94, 7.73, 30.28], [-1.54, 3.11, 30.26], [2.9, 6.98, 28.82], [-3.73, 7.04, 48.89], [-1.52, 7.84, 47.84], [-4.69, 7.72, 47.59], [-3.88, 9.5, 47.72], [-3.76, 7.07, 46.19], [-6.03, 8.67, 46.24], [-3.73, 9.39, 44.74], [1.88, 3.07, 44.79], [-1.55, 7.86, 44.78], [-5.98, 8.64, 43.34], [-3.77, 7.08, 43.32], [-1.51, 7.81, 41.88], [-4.81, 7.77, 41.88], [-3.75, 9.42, 41.88], [-3.77, 7.07, 40.45], [-5.99, 8.64, 40.42], [-3.73, 9.38, 38.98], [1.84, 3.07, 38.98], [-1.53, 7.85, 38.98], [-5.98, 8.64, 37.55], [-3.77, 7.08, 37.52], [-1.51, 7.81, 36.08], [-4.81, 7.77, 36.08], [-3.75, 9.42, 36.08], [-3.73, 7.03, 34.64], [-5.97, 8.61, 34.56], [-3.72, 9.41, 33.21], [1.84, 3.11, 33.18], [-1.53, 7.83, 33.17], [-5.98, 8.67, 31.69], [-3.71, 7.07, 31.81], [-1.57, 7.88, 30.17], [-4.71, 7.74, 30.47], [-3.74, 9.43, 30.32], [-3.85, 6.99, 29.04], [0.71, 3.91, 48.89], [2.91, 4.7, 47.84], [-0.25, 4.59, 47.59], [0.56, 6.37, 47.72], [0.67, 3.93, 46.19], [-1.59, 5.53, 46.24], [0.71, 6.25, 44.74], [-2.55, 6.21, 44.79], [2.88, 4.72, 44.78], [-1.55, 5.51, 43.34], [0.67, 3.94, 43.32], [2.93, 4.68, 41.88], [-0.37, 4.63, 41.88], [0.68, 6.28, 41.88], [0.67, 3.94, 40.45], [-1.55, 5.51, 40.42], [0.71, 6.24, 38.98], [-2.59, 6.2, 38.98], [2.9, 4.71, 38.98], [-1.55, 5.51, 37.55], [0.67, 3.94, 37.52], [2.93, 4.68, 36.08], [-0.37, 4.63, 36.08], [0.68, 6.28, 36.08], [0.68, 3.91, 34.6], [-1.52, 5.47, 34.61], [0.7, 6.25, 33.19], [-2.61, 6.25, 33.28], [2.9, 4.71, 33.16], [-1.51, 5.54, 31.69], [0.72, 3.98, 31.55], [2.92, 4.64, 30.18], [-0.57, 4.76, 30.34], [0.66, 6.26, 29.88], [-1.47, 5.44, 28.82]], "largest_force_eV_per_A": 0.068}, "notes_on_the_results": {"warnings": ["The slab of BaTiO₃ carries a field, by which its levels are put 0.37 eV lower at the interface than in its middle. The values are less sure for that.", "In the slab of BaTiO₃, the elements' potentials have shifted from the bulk's by amounts that differ by 0.31 eV, and their mean places its edges.", "BaTiO₃'s bare levels, and so the dipole, are those of its partly filled plane, and may be far from a real surface's. So may the line-up, where the crystals hardly bond.", "The joined cell has rearranged, moving an atom of O in BaTiO₃ by 2.6 Å, and another search could end elsewhere."]}, "run_times": ["structure search with the learned potential PET-MAD and D3 (230 atoms): 578 s on 16 vCPUs (AMD EPYC).", "r²SCAN+rVV10 potentials and edges of a bulk crystal in our DFT code, 2 runs (3 to 5 atoms): 6 to 8 s each on 16 vCPUs (AMD EPYC, Intel Xeon).", "HSE06 band edges of a bulk crystal in our DFT code (3 atoms): 23 s on 16 vCPUs (AMD EPYC).", "HSE06 band edges of a bulk crystal in our DFT code (5 atoms): 6 s on 16 vCPUs (AMD EPYC).", "r²SCAN+rVV10 relaxation of a slab in our DFT code, 3 runs (90 to 230 atoms): 85 to 1,700 s each on 16 vCPUs (AMD EPYC, Intel Xeon).", "r²SCAN+rVV10 single point of a slab in our DFT code, 3 runs (90 to 230 atoms): 85 to 1,216 s each on 16 vCPUs (AMD EPYC, Intel Xeon)."]}